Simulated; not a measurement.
{"series": "Adsorption of the hydrides of Si, P, S and Cl on hydroxylated monoclinic ZrO₂(-111), with 2.3 terminal OH, 2.3 bridging OH and 2.3 H₂O per nm²", "what_changes": "the element", "about": "These values are gathered from the members' own records, and the series may have further members that aren't given here. A pair of members is compared in the methods that have both. The methods disagree on it if two put it in opposite orders, each by more than any stated margin, and it's otherwise too close to tell if one is within that margin. Signs are counted likewise. A percentage is null where the mean size is within the margin. Agreement between methods doesn't show that they're right.", "quantities": [{"quantity": "adsorption energy, in eV", "methods_and_checks": ["Plane-wave PAW DFT, with one adsorbate in a periodic slab's cell. A learned potential proposed the poses, r²SCAN+rVV10 relaxed the best, and the other functionals took its lowest structure, which they relaxed again on metals and left as it was elsewhere, so another form may be lower in them. Each value is for the lowest structure found in which the adsorbate stays whole, counted from the clean slab and the free adsorbate, and is negative for binding. A member that reacted in every start, or in effect in its lowest structure, is missing. Reactions weren't searched for and no barrier was calculated, so a member with no remark on a lower product may be only metastable too. Members can also differ in their cell, as each one's coverage shows, and unlike surfaces in their slab's thickness and in how fully they're ended."], "members": [{"member": "SiH4", "note": "0.8 per nm²; H partly bonded to the surface's Zr at 2.46 Å; its class is unchecked against measurements", "r²SCAN+rVV10": -0.38, "rev-vdW-DF2": -0.3, "RPBE-D3": -0.33, "HSE06-D3": -0.46, "ωB97M-V": -0.42}, {"member": "PH3", "note": "0.8 per nm²; P bonded to the surface's Zr at 2.91 Å; its class is unchecked against measurements", "r²SCAN+rVV10": -0.65, "rev-vdW-DF2": -0.56, "RPBE-D3": -0.54, "HSE06-D3": -0.75, "ωB97M-V": -0.64}, {"member": "H2S", "note": "0.8 per nm²; S bonded to the surface's Zr at 2.91 Å, hydrogen-bonded; its class is unchecked against measurements", "r²SCAN+rVV10": -0.68, "rev-vdW-DF2": -0.59, "RPBE-D3": -0.53, "HSE06-D3": -0.73, "ωB97M-V": -0.66}, {"member": "HCl", "note": "0.8 per nm²; hydrogen-bonded; the search also met a lower product of a reaction, at -1.74 eV in r²SCAN+rVV10; its class is unchecked against measurements", "r²SCAN+rVV10": -0.46, "rev-vdW-DF2": -0.41, "RPBE-D3": -0.39, "HSE06-D3": -0.46, "ωB97M-V": -0.33}], "agreement": {"margin": 0.05, "all methods": {"on_each_member's_sign": {"agree": 4, "disagree": 0}, "on_each_pair's_order": {"agree": 4, "disagree": 1, "too_close_to_tell": 1}}, "rev-vdW-DF2 against r²SCAN+rVV10": {"on_each_member's_sign": {"agree": 4, "disagree": 0}, "on_each_pair's_order": {"agree": 5, "disagree": 0, "too_close_to_tell": 1}, "mean_difference": 0.0775, "mean_absolute_difference_as_percent_of_the_mean_size": 14.3, "mean_absolute_difference_in_changes_between_members_as_percent_of_their_mean_size": 11.9}, "RPBE-D3 against r²SCAN+rVV10": {"on_each_member's_sign": {"agree": 4, "disagree": 0}, "on_each_pair's_order": {"agree": 5, "disagree": 0, "too_close_to_tell": 1}, "mean_difference": 0.095, "mean_absolute_difference_as_percent_of_the_mean_size": 17.5, "mean_absolute_difference_in_changes_between_members_as_percent_of_their_mean_size": 31.2}, "HSE06-D3 against r²SCAN+rVV10": {"on_each_member's_sign": {"agree": 4, "disagree": 0}, "on_each_pair's_order": {"agree": 4, "disagree": 0, "too_close_to_tell": 2}, "mean_difference": -0.0575, "mean_absolute_difference_as_percent_of_the_mean_size": 10.6, "mean_absolute_difference_in_changes_between_members_as_percent_of_their_mean_size": 30.3}, "ωB97M-V against r²SCAN+rVV10": {"on_each_member's_sign": {"agree": 4, "disagree": 0}, "on_each_pair's_order": {"agree": 4, "disagree": 1, "too_close_to_tell": 1}, "mean_difference": 0.03, "mean_absolute_difference_as_percent_of_the_mean_size": 9.2, "mean_absolute_difference_in_changes_between_members_as_percent_of_their_mean_size": 47.7}}}]}